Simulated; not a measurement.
{"film": "amorphous In–Ga–Zn oxide (In:Ga:Zn = 3:1:1)", "defect": "an added N₂ molecule", "series": "N₂ molecules in amorphous In–Ga–Zn oxide (In:Ga:Zn = 3:1:1), from site to site", "method": "Plane-wave PAW DFT in our DFT code, at the one k-point (¼, ¼, ¼) and at the film's own fixed lattice. r²SCAN found the structures, with the middle of a smooth cutoff at 330 eV in the searches and then at 540 eV. HSE06, DD-PBE0 and HISS are single points at those structures, at 510 eV. DD-PBE0 has 1/ε∞ = 0.26 of exact exchange, by the film's calculated ε∞, and HISS is a double range-separated hybrid. An even number of electrons was relaxed without spin, and then tested for a lower magnetic state in r²SCAN, but not in the hybrids. \"HSE06, relaxed\" is no single point, but has each structure converged again in HSE06. At each charge DFT relaxed starting structures about the site. Where a first round of those gave a form of the wanted sort, with an even number of electrons, a learned potential proposed more. The lowest form of that sort was taken, which needn't be the lowest in the cell. Where hops were searched, it then settled, step by step, into any lower minimum that it reaches with its charge kept, either over less than 0.2 eV or, if that minimum is no hop away, by a way no higher than its lowest hop. The film wasn't annealed about it. Only whole, neutral N₂ was searched. The first starts lay within about 3.5 Å of the chosen O, and were followed wherever they relaxed to. No dispersion correction was added, which would lower a molecule's energy in the film. Its turning and rattling are treated as harmonic vibrations, which is crude in a wide void. A formation energy counts from the free molecule at rest. The edges are from a 2×2×2 mesh through Γ. Electrons that spread over more than a quarter of the atoms are the band's, and give no value. Atoms' charges and spins, lengths and harmonic wavenumbers are r²SCAN's, the last with all but the defect's own atoms held. A free energy adds the ideal gases, those atoms' modes and an O₂'s spin states, less the chosen O's three modes for each O of the film that those atoms include or replace, and no other change in the film's vibrations or edges. To see whether the glass itself had relaxed, each of r²SCAN's forms was undone and relaxed, which can miss a gain. A form one hop away wasn't, and may include one. It's the end of a hop that was recorded, and others may end lower. In, Ga and Zn count as bonded to O, F or N within 2.65, 2.35 and 2.5 Å, and to Cl within 0.35 more. Two anions are bonded within 2.1 Å, or 2.3 with Cl. A metal's count of O leaves out an added O₂. Its bond to O is broken or made if it passes that length by 0.15 Å on both sides. Coordinates are in Å from the middle of the defect's anions, or from the O that has most of a lone hole, as are a form's distances to the chosen site and to other forms. The film's change leaves out any atom that is added or taken out, with its bonds.", "film's_making": "The film is modelled by 8 cubic, periodic and stoichiometric cells of 168 atoms, with no surface and no hydrogen of their own. A learned potential cooled each from a melt, at 10 K/ps from 1,900 to 700 K, at no pressure. r²SCAN relaxed the cells to zero pressure, though a cube keeps a shear stress of about 1 GPa, and aged them: it put a vacancy (neutral, and +2) or a proton at each O, or a hydride beside each metal atom, relaxed, undid that and relaxed again, and kept any form that was over 0.04 eV lower with no O–O or metal–metal bond. A wider search can still find lower ones. A sputtered or ALD film isn't made so, and its structure may differ.", "known_errors": "At 30 sites of ten such defects in three compositions, r²SCAN's search was repeated with up to twice the starts and other random shakes. Of their 55 forms, 51 kept their energy within 0.05 eV. The other four differed by 0.3 to 0.5 eV (20 to 35% of r²SCAN's mean gap), two each way, so a search can miss a lower form. In cells four times as large, relaxed again in r²SCAN at the lower cutoff and with no new search, 55 formation energies moved by 0.13 eV, and 39 levels by 0.12 (root mean squares; both about 9% of that gap). Those of charged added O, of two holes and of two trapped electrons moved by up to 0.5. At the same structures, 16 r²SCAN levels differed in VASP by 0.04 eV, and 47 formation energies by 0.08 (root mean squares; 3 and 6% of that gap).", "lab_check": "No energy or level of this defect in an amorphous film was compared with a measurement, so those and their trends with composition are unchecked.", "cell": {"atoms": "In42 Ga14 Zn14 O98", "side_Å": 12.97, "film's_density_g/cm³": 6.27}, "site": "cell 8, site 92, an O that was chosen beside its cell's widest void", "cell's_gap_eV": {"r²SCAN": 0.95, "HSE06": 2.0, "DD-PBE0": 2.79, "HISS": 2.9, "HSE06, relaxed": 2.06}, "charges": [{"charge": "0", "starting_structures": "27", "it_is": "an N₂ molecule", "bonds": ["N–N at 1.096 Å"], "its_anions": [{"atom": "N", "its_metals_(and_how_many_O_each_has)": "Zn at 2.47 Å (4 O)", "Bader_charge_e": -0.09}, {"atom": "N", "its_metals_(and_how_many_O_each_has)": "none", "Bader_charge_e": -0.03}], "from_the_chosen_site_Å": 1.98, "film's_change": {"furthest_move": "O by 0.60 Å", "move_over_0.5_Å": "1 O"}, "atoms_within_3.5_Å_xyz": "N -0.50 -0.20 0.08; N 0.50 0.20 -0.08; O -1.24 -0.25 -2.26; O 0.35 2.37 -1.44; Zn -1.28 -2.20 1.29; O 1.60 0.12 2.46; In -0.28 1.18 2.69; O 0.61 -2.81 0.77; O 0.95 2.52 1.45; O -1.55 -0.68 2.56; O -1.69 2.11 1.45; O 1.58 -1.72 -2.02; Zn -0.63 3.08 0.14; Ga -0.92 1.62 -2.55; In 2.67 1.46 0.90; O 3.15 -0.41 0.17; In -2.99 -0.44 -1.17; In 2.25 -1.73 1.58; O -2.58 -2.35 -0.19", "its_own_atoms'_wavenumbers_cm⁻¹": [2360, 300, 274, 205, 177, 116], "formation_energy_eV": {"r²SCAN": 1.2, "HSE06": 1.55, "DD-PBE0": 1.52, "HISS": 1.35, "HSE06, relaxed": 1.55}, "to_add_for_a_free_energy_eV": {"against": "1 bar of N₂", "100 °C": 0.61}}], "note_on_the_runs": "A run of rough relaxations has up to four, with the time of all and the steps of the longest.", "run_times": ["rough r²SCAN relaxations of a search, in our DFT code, 8 runs (168 to 170 atoms): 410 to 971 s each on 4 vCPUs (AMD EPYC, Intel Xeon).", "relaxations with a learned potential, and not DFT (170 atoms): 8 s on one shared H100.", "r²SCAN relaxation and single point, in our DFT code, 2 runs (168 to 170 atoms): 304 to 386 s each on 8 vCPUs (AMD EPYC, Intel Xeon).", "single points in HSE06, DD-PBE0, HISS, with the search for lower states, in our DFT code (170 atoms): 41 s on one H100.", "HSE06 relaxation and single point, in our DFT code (170 atoms): 48 s on one H100.", "r²SCAN force constants by finite differences, in our DFT code, 2 runs (168 to 170 atoms): 247 to 728 s each on 8 vCPUs (AMD EPYC, Intel Xeon).", "the molecule N₂ in each method, with its modes, in our DFT code (2 atoms): 130 s on 8 vCPUs (AMD EPYC).", "rough r²SCAN relaxations of a search, in our DFT code (168 atoms): 62 s on 8 vCPUs (AMD EPYC).", "single points in HSE06, DD-PBE0, HISS, with the search for lower states, in our DFT code (168 atoms): 39 s on one H200.", "HSE06 relaxation and single point, in our DFT code (168 atoms): 23 s on one H200.", "single points in r²SCAN, HSE06, DD-PBE0, HISS, with the search for lower states, in our DFT code (168 atoms): 119 s on one H200.", "single points in HSE06, with the search for lower states, in our DFT code (168 atoms): 42 s on one H200."]}